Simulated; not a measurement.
{"series": "Adsorption of compounds of C on hydroxylated monoclinic ZrO₂(-111), with 4.5 bridging OH per nm²", "what_changes": "the ligands", "about": "These values are gathered from the members' own records, and the series may have further members that aren't given here. A pair of members is compared in the methods that have both. The methods disagree on it if two put it in opposite orders, each by more than any stated margin, and it's otherwise too close to tell if one is within that margin. Signs are counted likewise. A percentage is null where the mean size is within the margin. Agreement between methods doesn't show that they're right.", "quantities": [{"quantity": "adsorption energy, in eV", "methods_and_checks": ["Plane-wave PAW DFT, with one adsorbate in a periodic slab's cell. A learned potential proposed the poses, r²SCAN+rVV10 relaxed the best, and the other functionals took its lowest structure, which they relaxed again on metals and left as it was elsewhere, so another form may be lower in them. Each value is for the lowest structure found in which the adsorbate stays whole, counted from the clean slab and the free adsorbate, and is negative for binding. A member that reacted in every start, or in effect in its lowest structure, is missing. Reactions weren't searched for and no barrier was calculated, so a member with no remark on a lower product may be only metastable too. Members can also differ in their cell, as each one's coverage shows, and unlike surfaces in their slab's thickness and in how fully they're ended."], "members": [{"member": "CH4", "note": "0.8 per nm²; C partly bonded to the surface's Zr at 3.19 Å; its class is unchecked against measurements", "r²SCAN+rVV10": -0.28, "rev-vdW-DF2": -0.21, "RPBE-D3": -0.24, "HSE06-D3": -0.31, "ωB97M-V": -0.3}, {"member": "CH3F", "note": "0.8 per nm²; F bonded to the surface's Zr at 2.42 Å; its class is unchecked against measurements", "r²SCAN+rVV10": -0.64, "rev-vdW-DF2": -0.52, "RPBE-D3": -0.43, "HSE06-D3": -0.58, "ωB97M-V": -0.66}, {"member": "CH2F2", "note": "0.8 per nm²; F bonded to the surface's Zr at 2.52 Å; its class is unchecked against measurements", "r²SCAN+rVV10": -0.67, "rev-vdW-DF2": -0.5, "RPBE-D3": -0.4, "HSE06-D3": -0.55, "ωB97M-V": -0.68}, {"member": "CHF3", "note": "0.8 per nm²; F bonded to the surface's Zr at 2.58 Å; its class is unchecked against measurements", "r²SCAN+rVV10": -0.62, "rev-vdW-DF2": -0.46, "RPBE-D3": -0.37, "HSE06-D3": -0.52, "ωB97M-V": -0.63}, {"member": "CF4", "note": "0.8 per nm²; F bonded to the surface's Zr at 2.68 Å; its class is unchecked against measurements", "r²SCAN+rVV10": -0.38, "rev-vdW-DF2": -0.24, "RPBE-D3": -0.15, "HSE06-D3": -0.27, "ωB97M-V": -0.37}], "agreement": {"margin": 0.05, "all methods": {"on_each_member's_sign": {"agree": 5, "disagree": 0}, "on_each_pair's_order": {"agree": 6, "disagree": 1, "too_close_to_tell": 3}}, "rev-vdW-DF2 against r²SCAN+rVV10": {"on_each_member's_sign": {"agree": 5, "disagree": 0}, "on_each_pair's_order": {"agree": 6, "disagree": 0, "too_close_to_tell": 4}, "mean_difference": 0.132, "mean_absolute_difference_as_percent_of_the_mean_size": 25.5, "mean_absolute_difference_in_changes_between_members_as_percent_of_their_mean_size": 23.1}, "RPBE-D3 against r²SCAN+rVV10": {"on_each_member's_sign": {"agree": 5, "disagree": 0}, "on_each_pair's_order": {"agree": 6, "disagree": 1, "too_close_to_tell": 3}, "mean_difference": 0.2, "mean_absolute_difference_as_percent_of_the_mean_size": 38.6, "mean_absolute_difference_in_changes_between_members_as_percent_of_their_mean_size": 48.1}, "HSE06-D3 against r²SCAN+rVV10": {"on_each_member's_sign": {"agree": 5, "disagree": 0}, "on_each_pair's_order": {"agree": 6, "disagree": 0, "too_close_to_tell": 4}, "mean_difference": 0.072, "mean_absolute_difference_as_percent_of_the_mean_size": 16.2, "mean_absolute_difference_in_changes_between_members_as_percent_of_their_mean_size": 33.7}, "ωB97M-V against r²SCAN+rVV10": {"on_each_member's_sign": {"agree": 5, "disagree": 0}, "on_each_pair's_order": {"agree": 7, "disagree": 0, "too_close_to_tell": 3}, "mean_difference": -0.01, "mean_absolute_difference_as_percent_of_the_mean_size": 2.7, "mean_absolute_difference_in_changes_between_members_as_percent_of_their_mean_size": 6.7}}}]}